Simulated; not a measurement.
{"material": "Fm-3m RbH(100) on F-43m BN(110)", "family": "junctions of semiconductors and insulators", "design": {"substrate": "BN F-43m", "film": "RbH", "fit": 1}, "method": "One abrupt interface between two stoichiometric slabs in vacuum, at 0 K, with the film strained to the substrate. Indices are on the axes of each space group's standard setting. Each crystal was relaxed beforehand in r²SCAN+rVV10 in VASP. The learned potential PET-MAD ranked its faces and endings, and with D3 chose the arrangement, and but for magnetic metals and some other magnets set the film's thinning and inner displacements and each slab's far face, which DFT holds as they are. r²SCAN+rVV10 in our DFT code (PAW, 480 eV, dipole correction) relaxed up to 6 Å on each side of the interface, and the same atoms of each slab alone, for up to three pairs of endings. The values are those of the pair with the highest work of separation less the cost of its two cuts, which is the potential's less what the bare slabs gain in DFT. Band edges are those of the unstrained bulk crystals in HSE06, plus any spin–orbit shift from r²SCAN in VASP, lined up by the atoms' potentials in each slab's middle, and followed to the interface along any field there.", "check_against_measurements": {"summary": "The valence offsets were compared with published measurements on 103 pairs, whatever face was measured, and the conduction offsets on 40, many of them derived from measured gaps. They were 0.91 and 0.93 eV off (root mean square). Half of the valence offsets were within 0.38 eV, but 19 missed by over 1 eV, and the worst by 3.9 eV. Sorted afterwards, those with a face that is said to be made neutral by a partly filled plane, or with a warning of a field, did no better than predicting no change, and those with a gap of over 6 eV were about 1.2 eV off. The work and the dipole are unchecked. About a fifth of the library was added after this comparison: most of its magnets, ordered alloys and semimetals, every crystal of over 24 atoms, and those with Pr, Nd or a noble gas.", "properties": {"valence offset": {"bar": "missed, with a mean error in a change of 0.92 eV, against a bar of 0.35 and 1.76 for predicting no change", "least_change_taken_as_resolved": "0.95 eV"}, "conduction offset": {"bar": "missed, with a mean error in a change of 0.70 eV, against a bar of 0.35 and 1.42 for predicting no change", "least_change_taken_as_resolved": "0.95 eV"}}}, "known_limit": "Our DFT code often warns that a k-mesh, which is shifted off Γ, lacks the crystal's symmetry. For 107 bulk crystals with that warning, the HSE06 gaps were within 0.1 eV of VASP's. Its effect on the slabs is untested.", "warnings": ["Nothing tests how far the two crystals would react in time, or whether this interface could be grown. Other faces, endings or oxygen contents can give very different values."], "caution": "Some of these results are doubtful; see the notes after them.", "substrate": {"formula": "BN", "space_group": "F-43m", "lattice_lengths_A": [3.611, 3.611, 3.611], "face": "(110)", "cells_in_the_ending": 1, "outer_planes_before_relaxing": "BN, BN at 1.3 Å, BN at 2.6 Å", "on_the_relaxed_bare_face": "each element's outermost atom lies at a depth of 0.0 Å for N and 0.2 Å for B", "hse06_gap_eV": 5.79, "r2scan_rvv10_gap_without_spin_orbit_coupling_eV": 4.96, "spin_orbit_coupling_included": false, "bare_ionisation_energy_eV": 7.97, "bare_electron_affinity_eV": 2.18}, "film": {"formula": "RbH", "space_group": "Fm-3m", "lattice_lengths_A": [5.961, 5.961, 5.961], "face": "(100)", "cells_in_the_ending": 1, "outer_planes_before_relaxing": "RbH, RbH at 3.0 Å", "on_the_relaxed_bare_face": "each element's outermost atom lies at a depth of 0.0 Å for Rb and 0.1 Å for H", "note": "The lattice lengths are the unstrained crystal's, and the bare levels the strained film's.", "hse06_gap_eV": 3.9, "r2scan_rvv10_gap_without_spin_orbit_coupling_eV": 3.24, "spin_orbit_coupling_included": true, "bare_ionisation_energy_eV": 4.08, "bare_electron_affinity_eV": 0.17}, "fit": "3 cells of RbH(100) on 6 of BN(110), with [011] along [1-1-2], in 55.3 Å² and 174 atoms; the film is strained by +4.9% and −1.1% in the plane and −0.3% along its normal", "values": {"valence_offset_eV": 1.2, "conduction_offset_eV": -0.69, "work_of_separation_J_per_m2": 0.77, "shortest_distance_across_A": 1.23, "interface_dipole_eV": -2.7, "alignment": "straddling (type I), with the lower conduction edge in RbH and the higher valence edge in RbH"}, "standard_errors": {}, "definitions": {"valence_offset_eV": "The film's valence edge less the substrate's.", "conduction_offset_eV": "The film's conduction edge less the substrate's.", "work_of_separation_J_per_m2": "The energy to part the interface into two relaxed slabs, with the film still strained.", "shortest_distance_across_A": "The shortest distance between an atom of the substrate and one of the film.", "interface_dipole_eV": "How far joining raises the film's levels against the substrate's, from where a common vacuum level puts them."}, "search": ["the learned potential PET-MAD, with D3's dispersion, relaxed 32 placings, and has a work of separation of 0.42 J/m² for this one", "BN ends, before relaxing and in one cell of its face, in BN, BN at 1.3 Å, BN at 2.6 Å", "RbH ends, before relaxing and in one cell of its face, in RbH, RbH at 3.0 Å"], "other_endings": [], "bonding": "shortest distance across 1.23 Å (H–B, the film's atom first); contacts within 1.17 times their covalent radii and 0.7 Å of both atoms' shortest: H–B 1.8 per nm² at 1.23 Å, Rb–B 5.4 per nm² at 3.13–3.34 Å, Rb–N 5.4 per nm² at 3.20–3.29 Å", "structure": {"cell_A": [[2.553, 3.611, 0.0], [-10.212, 7.221, 0.0], [0.0, 0.0, 48.0]], "symbols": "B N B N B N B N B N B N B N B N B N B N B N B N B N B N B N B N B N B N B N B N B N B N B N B N B N B N B N B N B N B N B N B N B N B N B N B N B N B N B N B N B N B N B N B N B N B N B N B N B N B N B N B N B N B N B N B N B N B N B N B N B N B N B N B N B N B N Rb H Rb H Rb H Rb H Rb H Rb H Rb H Rb H Rb H Rb H Rb H Rb H Rb H Rb H Rb H Rb H Rb H Rb H Rb H Rb H Rb H", "substrate_atoms": 132, "positions_from_the_learned_potential_A": [[-7.66, 10.64, 7.29], [-8.94, 6.38, 7.07], [-6.38, 9.02, 8.3], [-7.66, 8.14, 8.32], [-7.66, 7.22, 9.64], [-6.38, 9.93, 9.62], [-6.38, 9.03, 10.89], [-7.66, 8.12, 10.89], [-7.66, 10.83, 12.17], [-6.38, 9.93, 12.17], [-6.38, 9.03, 13.44], [-7.66, 8.12, 13.44], [-7.66, 7.22, 14.72], [-8.94, 6.32, 14.72], [-6.38, 9.03, 16.0], [-7.66, 8.12, 16.0], [-7.66, 7.22, 17.24], [-8.94, 6.32, 17.27], [-6.38, 9.03, 18.57], [-7.66, 8.15, 18.58], [-7.66, 7.05, 19.59], [-8.94, 6.38, 19.83], [-5.11, 7.03, 7.29], [-3.83, 6.38, 7.07], [-3.83, 5.41, 8.3], [-5.11, 4.53, 8.32], [-2.55, 7.22, 9.64], [-3.83, 6.32, 9.62], [-3.83, 5.42, 10.89], [-5.11, 4.51, 10.89], [-5.11, 7.22, 12.17], [-3.83, 6.32, 12.17], [-3.83, 5.42, 13.44], [-5.11, 4.51, 13.44], [-5.11, 3.61, 14.72], [-3.83, 6.32, 14.72], [-3.83, 5.42, 16.0], [-5.11, 4.51, 16.0], [-2.55, 7.22, 17.24], [-3.83, 6.32, 17.27], [-3.83, 5.42, 18.58], [-5.1, 4.55, 18.58], [-2.55, 7.05, 19.58], [-3.83, 6.4, 19.83], [-7.66, 7.03, 7.29], [-6.38, 6.38, 7.07], [-6.38, 5.41, 8.3], [-5.11, 8.14, 8.32], [-5.11, 7.22, 9.64], [-6.38, 6.32, 9.62], [-6.38, 5.42, 10.89], [-5.11, 8.12, 10.89], [-7.66, 7.22, 12.17], [-6.38, 6.32, 12.17], [-6.38, 5.42, 13.44], [-5.11, 8.12, 13.44], [-5.11, 7.22, 14.72], [-6.38, 6.32, 14.72], [-6.38, 5.42, 16.0], [-5.11, 8.12, 16.0], [-5.11, 7.22, 17.24], [-6.38, 6.32, 17.27], [-6.38, 5.42, 18.57], [-5.11, 8.15, 18.58], [-5.11, 7.04, 19.58], [-6.38, 6.39, 19.83], [-2.55, 7.03, 7.29], [-3.83, 2.76, 7.07], [-1.28, 5.41, 8.3], [-2.55, 4.53, 8.32], [-2.55, 3.61, 9.64], [-1.28, 6.32, 9.62], [-1.28, 5.42, 10.89], [-2.55, 4.51, 10.89], [-2.55, 7.22, 12.17], [-1.28, 6.32, 12.17], [-1.28, 5.42, 13.44], [-2.55, 4.51, 13.44], [-2.55, 3.61, 14.72], [-3.83, 2.71, 14.72], [-1.28, 5.42, 16.0], [-2.55, 4.51, 16.0], [-2.55, 3.61, 17.24], [-3.83, 2.71, 17.27], [-1.28, 5.42, 18.57], [-2.55, 4.54, 18.58], [-2.55, 3.43, 19.58], [-3.83, 2.78, 19.83], [-0.0, 3.42, 7.29], [1.28, 2.76, 7.07], [-8.94, 9.02, 8.3], [-0.0, 0.92, 8.32], [-7.66, 10.83, 9.64], [1.28, 2.71, 9.62], [1.28, 1.81, 10.89], [0.0, 0.9, 10.89], [0.0, 3.61, 12.17], [1.28, 2.71, 12.17], [1.28, 1.81, 13.44], [0.0, 0.9, 13.44], [2.55, 3.61, 14.72], [1.28, 2.71, 14.72], [1.28, 1.81, 16.0], [0.0, 0.9, 16.0], [-7.66, 10.83, 17.24], [1.28, 2.71, 17.27], [1.28, 1.81, 18.57], [0.0, 0.93, 18.58], [-7.65, 10.65, 19.58], [1.28, 2.79, 19.83], [-2.55, 3.42, 7.29], [-1.28, 2.76, 7.07], [-1.28, 1.8, 8.3], [-0.0, 4.53, 8.32], [0.0, 3.61, 9.64], [-1.28, 2.71, 9.62], [-1.28, 1.81, 10.89], [0.0, 4.51, 10.89], [-2.55, 3.61, 12.17], [-1.28, 2.71, 12.17], [-1.28, 1.81, 13.44], [0.0, 4.51, 13.44], [0.0, 3.61, 14.72], [-1.28, 2.71, 14.72], [-1.28, 1.81, 16.0], [0.0, 4.51, 16.0], [-0.0, 3.61, 17.24], [-1.28, 2.71, 17.27], [-1.28, 1.81, 18.57], [-0.0, 4.54, 18.58], [-0.0, 3.43, 19.58], [-1.27, 2.77, 19.82], [-5.22, 8.14, 40.93], [-4.8, 5.13, 40.86], [-4.78, 5.14, 37.95], [-5.22, 8.14, 37.97], [-5.22, 8.14, 34.99], [-4.79, 5.14, 34.99], [-4.79, 5.14, 32.01], [-5.22, 8.14, 32.01], [-5.22, 8.14, 29.04], [-4.79, 5.14, 29.04], [-4.94, 5.23, 25.94], [-5.38, 8.26, 26.22], [-5.24, 8.35, 22.68], [-4.88, 4.99, 23.18], [-1.82, 5.74, 40.93], [-1.39, 2.72, 40.86], [-1.38, 2.74, 37.95], [-1.82, 5.74, 37.97], [-1.81, 5.74, 34.99], [-1.39, 2.73, 34.99], [-1.39, 2.73, 32.01], [-1.81, 5.74, 32.01], [-1.81, 5.74, 29.04], [-1.39, 2.73, 29.04], [-1.56, 2.82, 26.03], [-1.99, 5.83, 26.23], [-1.94, 5.71, 22.87], [-1.44, 2.75, 23.31], [1.59, 3.33, 40.93], [-8.2, 7.53, 40.86], [-8.19, 7.55, 37.95], [1.59, 3.33, 37.97], [1.59, 3.33, 34.99], [-8.2, 7.54, 34.99], [-8.2, 7.54, 32.01], [1.59, 3.33, 32.01], [1.59, 3.33, 29.04], [-8.2, 7.54, 29.04], [-8.3, 7.65, 25.96], [1.43, 3.42, 26.2], [1.47, 3.34, 22.94], [-8.21, 7.62, 23.17]], "relaxed_positions_A": [[-7.66, 10.64, 7.29], [-8.94, 6.38, 7.07], [-6.38, 9.02, 8.3], [-7.66, 8.14, 8.32], [-7.66, 7.22, 9.64], [-6.38, 9.93, 9.62], [-6.38, 9.03, 10.89], [-7.66, 8.12, 10.89], [-7.66, 10.83, 12.17], [-6.38, 9.93, 12.17], [-6.38, 9.03, 13.44], [-7.66, 8.12, 13.44], [-7.66, 7.22, 14.72], [-8.94, 6.32, 14.72], [-6.38, 9.03, 16.0], [-7.66, 8.12, 16.0], [-7.66, 7.22, 17.29], [-8.94, 6.32, 17.27], [-6.4, 9.02, 18.61], [-7.66, 8.14, 18.57], [-7.66, 7.18, 19.87], [-8.96, 6.35, 19.83], [-5.11, 7.03, 7.29], [-3.83, 6.38, 7.07], [-3.83, 5.41, 8.3], [-5.11, 4.53, 8.32], [-2.55, 7.22, 9.64], [-3.83, 6.32, 9.62], [-3.83, 5.42, 10.89], [-5.11, 4.51, 10.89], [-5.11, 7.22, 12.17], [-3.83, 6.32, 12.17], [-3.83, 5.42, 13.44], [-5.11, 4.51, 13.44], [-5.11, 3.61, 14.72], [-3.83, 6.32, 14.72], [-3.83, 5.42, 16.0], [-5.11, 4.51, 16.0], [-2.56, 7.22, 17.25], [-3.83, 6.31, 17.27], [-3.83, 5.41, 18.59], [-5.1, 4.53, 18.56], [-2.55, 7.05, 19.58], [-3.81, 6.37, 19.82], [-7.66, 7.03, 7.29], [-6.38, 6.38, 7.07], [-6.38, 5.41, 8.3], [-5.11, 8.14, 8.32], [-5.11, 7.22, 9.64], [-6.38, 6.32, 9.62], [-6.38, 5.42, 10.89], [-5.11, 8.12, 10.89], [-7.66, 7.22, 12.17], [-6.38, 6.32, 12.17], [-6.38, 5.42, 13.44], [-5.11, 8.12, 13.44], [-5.11, 7.22, 14.72], [-6.38, 6.32, 14.72], [-6.38, 5.42, 16.0], [-5.11, 8.12, 16.0], [-5.12, 7.22, 17.26], [-6.38, 6.31, 17.27], [-6.39, 5.42, 18.61], [-5.11, 8.14, 18.58], [-5.11, 7.01, 19.58], [-6.36, 6.34, 19.83], [-2.55, 7.03, 7.29], [-3.83, 2.76, 7.07], [-1.28, 5.41, 8.3], [-2.55, 4.53, 8.32], [-2.55, 3.61, 9.64], [-1.28, 6.32, 9.62], [-1.28, 5.42, 10.89], [-2.55, 4.51, 10.89], [-2.55, 7.22, 12.17], [-1.28, 6.32, 12.17], [-1.28, 5.42, 13.44], [-2.55, 4.51, 13.44], [-2.55, 3.61, 14.72], [-3.83, 2.71, 14.72], [-1.28, 5.42, 16.0], [-2.55, 4.51, 16.0], [-2.55, 3.6, 17.25], [-3.83, 2.7, 17.27], [-1.27, 5.41, 18.59], [-2.55, 4.53, 18.58], [-2.55, 3.43, 19.6], [-3.82, 2.77, 19.83], [-0.0, 3.42, 7.29], [1.28, 2.76, 7.07], [-8.94, 9.02, 8.3], [-0.0, 0.92, 8.32], [-7.66, 10.83, 9.64], [1.28, 2.71, 9.62], [1.28, 1.81, 10.89], [0.0, 0.9, 10.89], [0.0, 3.61, 12.17], [1.28, 2.71, 12.17], [1.28, 1.81, 13.44], [0.0, 0.9, 13.44], [2.55, 3.61, 14.72], [1.28, 2.71, 14.72], [1.28, 1.81, 16.0], [0.0, 0.9, 16.0], [-7.65, 10.82, 17.25], [1.27, 2.71, 17.27], [1.29, 1.77, 18.59], [-0.0, 0.91, 18.57], [-7.65, 10.62, 19.6], [1.26, 2.77, 19.83], [-2.55, 3.42, 7.29], [-1.28, 2.76, 7.07], [-1.28, 1.8, 8.3], [-0.0, 4.53, 8.32], [0.0, 3.61, 9.64], [-1.28, 2.71, 9.62], [-1.28, 1.81, 10.89], [0.0, 4.51, 10.89], [-2.55, 3.61, 12.17], [-1.28, 2.71, 12.17], [-1.28, 1.81, 13.44], [0.0, 4.51, 13.44], [0.0, 3.61, 14.72], [-1.28, 2.71, 14.72], [-1.28, 1.81, 16.0], [0.0, 4.51, 16.0], [0.01, 3.6, 17.25], [-1.27, 2.7, 17.27], [-1.27, 1.79, 18.59], [-0.0, 4.53, 18.57], [-0.0, 3.42, 19.57], [-1.28, 2.76, 19.83], [-5.55, 8.53, 40.66], [-5.13, 5.51, 40.59], [-5.11, 5.53, 37.69], [-5.55, 8.53, 37.71], [-5.55, 8.53, 34.72], [-5.12, 5.52, 34.72], [-5.12, 5.52, 31.75], [-5.55, 8.53, 31.75], [-5.55, 8.53, 28.78], [-5.12, 5.52, 28.78], [-5.15, 5.54, 25.84], [-5.63, 8.64, 25.82], [-5.3, 8.65, 22.24], [-5.26, 5.69, 23.11], [-2.14, 6.12, 40.66], [-1.72, 3.11, 40.59], [-1.71, 3.12, 37.69], [-2.14, 6.12, 37.71], [-2.14, 6.12, 34.72], [-1.72, 3.11, 34.72], [-1.72, 3.11, 31.75], [-2.14, 6.12, 31.75], [-2.14, 6.12, 28.78], [-1.72, 3.11, 28.78], [-1.78, 3.18, 25.86], [-2.14, 6.14, 25.89], [-2.43, 6.23, 22.81], [-1.79, 3.46, 23.11], [1.26, 3.71, 40.66], [-8.53, 7.92, 40.59], [-8.51, 7.94, 37.69], [1.26, 3.72, 37.71], [1.26, 3.72, 34.72], [-8.52, 7.93, 34.72], [-8.52, 7.93, 31.75], [1.26, 3.72, 31.75], [1.26, 3.72, 28.78], [-8.52, 7.93, 28.78], [-8.45, 7.93, 25.85], [1.37, 3.71, 25.56], [0.85, 4.37, 22.59], [-7.67, 7.86, 20.9]], "largest_force_eV_per_A": 0.144}, "notes_on_the_results": {"warnings": ["The joined cell has rearranged, moving an atom of H in RbH by 2.1 Å, and another search could end elsewhere.", "The crystals have begun to react or mix, and the values include that. These atoms have lost at least half of their shortest bonds to their own crystal, and are bonded to the other: 1 H of RbH (from Rb to B).", "Relaxation hadn't settled in the joined cell (0.14 eV/Å)."]}, "run_times": ["structure search with the learned potential PET-MAD and D3 (174 atoms): 554 s on 16 vCPUs (AMD EPYC).", "r²SCAN+rVV10 potentials and edges of a bulk crystal in our DFT code, 2 runs (2 atoms): 5 s each on 16 vCPUs (AMD EPYC).", "HSE06 band edges of a bulk crystal in our DFT code, 2 runs (2 atoms): 5 to 6 s each on 16 vCPUs (AMD EPYC).", "r²SCAN+rVV10 relaxation of a slab in our DFT code, 5 runs (42 to 174 atoms): 41 to 1,061 s each on 16 vCPUs (Intel Xeon).", "r²SCAN+rVV10 single point of a slab in our DFT code, 3 runs (42 to 174 atoms): 24 to 107 s each on 16 vCPUs (AMD EPYC, Intel Xeon)."]}